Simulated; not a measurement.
{"material": "I4₁md TaAs(001) on R-3m Ge₄As₂Te₇(0001)", "family": "metals on semiconductors and insulators", "design": {"substrate": "Ge4As2Te7", "film": "TaAs", "fit": 1}, "method": "One abrupt interface between two stoichiometric slabs in vacuum, at 0 K, with the film strained to the substrate. The bulk runs that line the slabs up are on that build too, but HSE06's edges are from an earlier one, and keep the places that they have there against the middle of r²SCAN+rVV10's gap. Indices are on the axes of each space group's standard setting. Each crystal was relaxed beforehand in r²SCAN+rVV10 in VASP. The learned potential PET-MAD ranked its faces and endings, and with D3 chose the arrangement, and but for magnetic metals and some other magnets set the film's thinning and inner displacements and each slab's far face, which DFT holds as they are. On earlier builds of our DFT code (PAW, 480 eV, dipole correction), r²SCAN+rVV10 first relaxed up to 6 Å on each side of the interface, and the same atoms of each slab alone, for up to three pairs of endings. The reported pair is the one that then had the highest work of separation less the cost of its two cuts, which is the potential's less what the bare slabs gain in DFT. The (001) of TaAs is cut with its metal outermost, but the search's bare slab has ended with its outer bilayer slid and turned over, so that each Ta lies over an atom of As in the next bilayer, and each As over one of Ta, and its joined cell hasn't. The film is therefore joined to the substrate again. That cell ends 0.44 J/m² below the first, so it's reported, and its positions from the learned potential are that placing's. In the reported joined cell, TaAs's outer plane is wholly of As. Both bare slabs are the search's own, and may not be their lowest. Band edges are those of the unstrained bulk crystals in HSE06, plus any spin–orbit shift, lined up by the atoms' potentials in each slab's middle, and followed to the interface along any field there. The spin–orbit shifts of Ge₄As₂Te₇ are HSE06's own, on that build. They're how far the whole zone's edges move, against the mean potential, when the coupling is turned on.", "check_against_measurements": {"summary": "The barriers were compared with published measurements on 249 pairs, whatever face was measured and with a pair's two barriers related by its measured gap, and were 0.45 eV off for electrons and 0.53 for holes (root mean square), with the largest misses on wide gaps. Their differences between two substrates under one metal beat predicting none, though for electrons only narrowly without the gaps of over 5 eV, but those between two metals on one substrate didn't: they were 0.44 eV off against 0.38, though 70% of those measured at 0.2 eV or more had the right sign. The works were compared with those of 62 pairs, mostly from liquid drops on ceramics or glass and then raised by 28% (the median by which the solid metals' calculated surface energies exceed their liquids' measured surface tensions), and were 0.76 J/m² too high on average, most of all on nitrides, SiC and diamond, and their differences were worse than predicting none (1.04 against 0.54 J/m²). The dipole is unchecked. Where two metals' barriers were calculated to differ by 0.65 eV or more, the measured difference was typically a third of that, so a ranking of metals is the calculation's, and may not hold in real contacts. The 25 electron barriers that were calculated at 0.6 eV or less, with 1.5 eV or more for holes, were 0.5 eV too low on average. About a fifth of the library was added after this comparison: most of its magnets, ordered alloys and semimetals, every crystal of over 24 atoms, and those with Pr, Nd or a noble gas. Eleven electron barriers with those metals, seven of them Cr's, were then 0.77 eV off, or 0.43 without Cr on BN, which was 2.2 eV too low. Three more were stopped unfinished.", "properties": {"electron barrier": {"bar": "missed, with an error in a change of substrate of 0.63 eV, against a bar of 0.40 and 1.31 for predicting no change", "least_change_taken_as_resolved": "0.65 eV"}, "hole barrier": {"bar": "missed, with an error in a change of substrate of 0.80 eV, against a bar of 0.40 and 1.71 for predicting no change", "least_change_taken_as_resolved": "0.8 eV"}}, "failed": {"a barrier's change between two metals on one substrate": "an error of 0.44 eV, against a bar of 0.40 and 0.38 for predicting no change", "work of separation": "an error in a change of 1.04 J/m², against a bar of 0.45 and 0.54 for predicting no change"}}, "known_limit": "Against measurements of liquid metals on crystals with a gap, this method's works of separation did worse than predicting no change. They are those of ideal, clean faces, and can be many times the measured ones, above all on diamond, SiC and nitrides. Our DFT code often warns that a k-mesh, which is shifted off Γ, lacks the crystal's symmetry. For 107 bulk crystals with that warning, the HSE06 gaps were within 0.1 eV of VASP's. Its effect on the slabs is untested.", "warnings": ["Nothing tests how far the two crystals would react in time, or whether this interface could be grown. Other faces, endings or oxygen contents can give very different values."], "caution": "Some of these results are doubtful; see the notes after them.", "substrate": {"formula": "Ge4As2Te7", "space_group": "R-3m", "lattice_lengths_A": [4.142, 4.142, 70.963], "face": "(0001)", "cells_in_the_ending": 1, "outer_planes_before_relaxing": "Te, As at 1.5 Å", "on_the_relaxed_bare_face": "each element's outermost atom lies at a depth of 0.0 Å for Te, 1.5 Å for As and 5.0 Å for Ge", "hse06_gap_eV": 0.12, "r2scan_rvv10_gap_without_spin_orbit_coupling_eV": 0.11, "spin_orbit_coupling_included": true, "bare_ionisation_energy_eV": 4.47, "bare_electron_affinity_eV": 4.34}, "film": {"formula": "TaAs", "space_group": "I4_1md", "lattice_lengths_A": [3.437, 3.437, 11.67], "face": "(001)", "cells_in_the_ending": 1, "outer_planes_before_relaxing": "Ta, As at 1.0 Å, Ta at 2.9 Å", "on_the_relaxed_bare_face": "each element's outermost atom lies at a depth of 0.0 Å for As and 1.0 Å for Ta", "note": "The lattice lengths are the unstrained crystal's, and the bare levels the strained film's.", "bare_work_function_eV": 4.42}, "fit": "6 cells of TaAs(001) on 5 of Ge₄As₂Te₇(0001), with [100] along [10-10], in 74.3 Å² and 113 atoms; the film is strained by +4.4% and +0.4% in the plane and −1.7% along its normal", "values": {"electron_barrier_eV": 0.08, "hole_barrier_eV": 0.04, "work_of_separation_J_per_m2": 0.44, "shortest_distance_across_A": 3.49, "interface_dipole_eV": -0.01}, "standard_errors": {"electron_barrier_eV": 0.2, "hole_barrier_eV": 0.2, "interface_dipole_eV": 0.2}, "definitions": {"electron_barrier_eV": "The substrate's conduction edge less the Fermi level.", "hole_barrier_eV": "The Fermi level less the substrate's valence edge.", "work_of_separation_J_per_m2": "The energy to part the interface into two relaxed slabs, with the film still strained.", "shortest_distance_across_A": "The shortest distance between an atom of the substrate and one of the film.", "interface_dipole_eV": "How far joining raises the film's levels against the substrate's, from where a common vacuum level puts them.", "standard_errors": "Rough allowances for a field in a slab, charge in r²SCAN's bands or a semimetal's gap on the k-mesh. They aren't statistical, and leave out the method's own error."}, "search": ["the learned potential PET-MAD, with D3's dispersion, relaxed 32 placings, and has a work of separation of 0.05 J/m² for the first joined cell, against its own bare slabs", "Ge₄As₂Te₇ ends, before relaxing and in one cell of its face, in Te, As at 1.5 Å", "TaAs ends, before relaxing and in one cell of its face, in Ta, As at 1.0 Å, Ta at 2.9 Å"], "other_endings": [], "bonding": "shortest distance across 3.49 Å (As–Te, the film's atom first); contacts within 1.17 times their covalent radii and 0.7 Å of both atoms' shortest: none", "structure": {"cell_A": [[0.0, 7.175, 0.0], [-10.356, -3.587, 0.0], [0.0, 0.0, 48.0]], "symbols": "Te As Te Ge Te Ge Te Ge Te Ge Te As Te Te As Te Ge Te Ge Te Ge Te Ge Te As Te Te As Te Ge Te Ge Te Ge Te Ge Te As Te Te As Te Ge Te Ge Te Ge Te Ge Te As Te Te As Te Ge Te Ge Te Ge Te Ge Te As Te As Ta As Ta As Ta As Ta As Ta As Ta As Ta As Ta As Ta As Ta As Ta As Ta As Ta As Ta As Ta As Ta As Ta As Ta As Ta As Ta As Ta As Ta As Ta As Ta", "substrate_atoms": 65, "positions_from_the_learned_potential_A": [[-4.14, 0.0, 7.45], [-8.28, 2.39, 8.99], [-6.21, 1.2, 10.82], [-8.28, 0.0, 12.49], [-8.28, 2.39, 14.28], [-6.21, 1.2, 15.99], [-8.28, 0.0, 17.76], [-8.28, 2.39, 19.52], [-6.21, 1.2, 21.23], [-6.21, 3.59, 23.02], [-8.29, 2.39, 24.71], [-6.21, 1.2, 26.56], [-10.36, 3.59, 28.07], [-10.35, -3.59, 7.45], [-4.14, 2.39, 8.99], [-2.07, 1.2, 10.82], [-4.14, 0.0, 12.49], [-4.14, 2.39, 14.28], [-2.07, 1.2, 15.99], [-4.14, 0.0, 17.76], [-4.14, 2.39, 19.52], [-2.07, 1.2, 21.23], [-2.07, 3.59, 23.02], [-4.14, 2.39, 24.71], [-2.07, 1.2, 26.56], [-6.21, 3.59, 28.07], [-2.07, 3.59, 7.45], [-6.21, -1.2, 8.99], [-4.14, 4.78, 10.82], [-6.21, 3.59, 12.49], [-6.21, -1.2, 14.28], [-4.14, 4.78, 15.99], [-6.21, 3.59, 17.76], [-6.21, -1.2, 19.52], [-4.14, 4.78, 21.23], [-4.14, 0.0, 23.02], [-6.22, -1.19, 24.71], [-4.14, 4.78, 26.56], [-8.28, -0.0, 28.07], [-6.21, 3.59, 7.45], [-10.35, -1.2, 8.99], [-8.28, -2.39, 10.82], [-10.36, -3.59, 12.49], [-10.36, -1.2, 14.28], [-8.28, -2.39, 15.99], [0.0, 0.0, 17.76], [-10.36, -1.2, 19.52], [-8.28, -2.39, 21.23], [-8.28, 0.0, 23.02], [-0.0, 2.39, 24.71], [-8.28, -2.39, 26.56], [-2.07, 3.59, 28.07], [-8.28, 0.0, 7.45], [-2.07, 5.98, 8.99], [-10.35, 1.2, 10.82], [-2.07, 3.59, 12.49], [-2.07, 5.98, 14.28], [0.0, 4.78, 15.99], [-2.07, 3.59, 17.76], [-2.07, 5.98, 19.52], [0.0, 4.78, 21.23], [0.0, 7.17, 23.02], [-2.07, 5.98, 24.71], [-10.35, 1.2, 26.56], [-4.14, -0.0, 28.07], [-6.59, -1.89, 40.55], [-4.86, 3.49, 39.63], [-6.59, -0.11, 37.63], [-4.86, 5.27, 36.66], [-4.86, -0.11, 34.8], [-3.14, 5.27, 33.88], [-3.14, 5.27, 31.11], [-1.41, 3.48, 32.13], [-6.59, 1.69, 40.55], [-4.86, -0.1, 39.63], [-6.59, 3.48, 37.63], [-4.86, 1.68, 36.66], [-4.86, 3.48, 34.8], [-3.14, 1.68, 33.88], [-3.14, 1.69, 31.11], [-1.41, -0.11, 32.13], [-3.14, 5.28, 40.55], [-1.41, 3.49, 39.63], [-3.14, -0.11, 37.63], [-1.41, 5.27, 36.66], [-1.41, -0.11, 34.8], [-10.04, 1.68, 33.88], [-10.04, 1.69, 31.11], [-8.32, -0.11, 32.13], [-3.14, 1.69, 40.55], [-1.41, -0.1, 39.63], [-3.14, 3.48, 37.63], [-1.41, 1.68, 36.66], [-1.41, 3.48, 34.8], [-10.04, -1.9, 33.88], [-10.04, -1.9, 31.11], [-8.32, 3.48, 32.13], [-10.04, 1.69, 40.55], [-8.32, -0.1, 39.63], [-10.04, 3.48, 37.63], [-8.31, 1.68, 36.66], [-8.31, 3.48, 34.8], [-6.59, 1.68, 33.88], [-6.59, 1.69, 31.11], [-4.86, -0.11, 32.13], [-10.04, -1.89, 40.55], [-8.32, 3.49, 39.63], [-10.04, -0.11, 37.63], [-8.31, -1.9, 36.66], [-8.31, -0.11, 34.8], [-6.59, -1.9, 33.88], [-6.59, -1.9, 31.11], [-4.86, 3.48, 32.13]], "relaxed_positions_A": [[-4.14, 0.0, 7.45], [-8.28, 2.39, 8.99], [-6.21, 1.2, 10.82], [-8.28, 0.0, 12.49], [-8.28, 2.39, 14.28], [-6.21, 1.2, 15.99], [-8.28, 0.0, 17.76], [-8.28, 2.39, 19.52], [-6.21, 1.2, 21.23], [-6.21, 3.59, 23.02], [-8.29, 2.38, 24.69], [-6.19, 1.22, 26.58], [-10.38, 3.56, 28.08], [-10.35, -3.59, 7.45], [-4.14, 2.39, 8.99], [-2.07, 1.2, 10.82], [-4.14, 0.0, 12.49], [-4.14, 2.39, 14.28], [-2.07, 1.2, 15.99], [-4.14, 0.0, 17.76], [-4.14, 2.39, 19.52], [-2.07, 1.2, 21.23], [-2.07, 3.59, 23.02], [-4.15, 2.37, 24.7], [-2.03, 1.24, 26.57], [-6.18, 3.56, 28.09], [-2.07, 3.59, 7.45], [-6.21, -1.2, 8.99], [-4.14, 4.78, 10.82], [-6.21, 3.59, 12.49], [-6.21, -1.2, 14.28], [-4.14, 4.78, 15.99], [-6.21, 3.59, 17.76], [-6.21, -1.2, 19.52], [-4.14, 4.78, 21.23], [-4.14, 0.0, 23.02], [-6.21, -1.23, 24.72], [-4.19, 4.83, 26.56], [-8.29, -0.02, 28.12], [-6.21, 3.59, 7.45], [-10.35, -1.2, 8.99], [-8.28, -2.39, 10.82], [-10.36, -3.59, 12.49], [-10.36, -1.2, 14.28], [-8.28, -2.39, 15.99], [0.0, 0.0, 17.76], [-10.36, -1.2, 19.52], [-8.28, -2.39, 21.23], [-8.28, 0.0, 23.02], [-0.01, 2.36, 24.72], [-8.29, -2.35, 26.57], [-2.02, 3.56, 28.11], [-8.28, 0.0, 7.45], [-2.07, 5.98, 8.99], [-10.35, 1.2, 10.82], [-2.07, 3.59, 12.49], [-2.07, 5.98, 14.28], [0.0, 4.78, 15.99], [-2.07, 3.59, 17.76], [-2.07, 5.98, 19.52], [0.0, 4.78, 21.23], [0.0, 7.17, 23.02], [-2.06, 5.96, 24.7], [-10.38, 1.22, 26.58], [-4.19, -0.03, 28.11], [-6.59, -1.86, 40.53], [-4.87, 3.52, 39.61], [-6.59, -0.08, 37.61], [-4.86, 5.3, 36.64], [-4.86, -0.08, 34.77], [-3.14, 5.3, 33.86], [-3.14, 5.32, 31.09], [-1.39, 3.52, 32.09], [-6.59, 1.73, 40.53], [-4.87, -0.07, 39.61], [-6.59, 3.51, 37.61], [-4.86, 1.72, 36.64], [-4.87, 3.51, 34.77], [-3.14, 1.71, 33.86], [-3.14, 1.73, 31.09], [-1.43, -0.06, 32.11], [-3.14, 5.31, 40.53], [-1.41, 3.52, 39.61], [-3.14, -0.08, 37.61], [-1.41, 5.3, 36.64], [-1.4, -0.08, 34.77], [-10.04, 1.71, 33.86], [-10.04, 1.74, 31.09], [-8.32, -0.06, 32.09], [-3.14, 1.73, 40.53], [-1.41, -0.07, 39.61], [-3.14, 3.51, 37.61], [-1.41, 1.72, 36.64], [-1.42, 3.51, 34.77], [-10.04, -1.86, 33.86], [-10.04, -1.87, 31.09], [-8.32, 3.52, 32.11], [-10.04, 1.73, 40.53], [-8.32, -0.07, 39.61], [-10.04, 3.51, 37.61], [-8.31, 1.72, 36.64], [-8.31, 3.51, 34.77], [-6.59, 1.71, 33.86], [-6.59, 1.74, 31.09], [-4.88, -0.06, 32.1], [-10.04, -1.86, 40.53], [-8.32, 3.52, 39.61], [-10.04, -0.08, 37.61], [-8.31, -1.87, 36.64], [-8.31, -0.08, 34.77], [-6.59, -1.86, 33.86], [-6.59, -1.87, 31.09], [-4.84, 3.52, 32.11]], "largest_force_eV_per_A": 0.025}, "notes_on_the_results": {"warnings": ["Spin–orbit coupling may close or invert Ge₄As₂Te₇'s gap, so its edges may be out by a few tenths of an eV.", "The Fermi level has reached r²SCAN's own valence band, whose carriers hold it back, so the barriers are less sure. The edges are read just behind the relaxed atoms.", "TaAs has few states at its Fermi level, which its faces, strain or doping can therefore move, and it's calculated without spin–orbit coupling.", "The joined cell has rearranged, moving an atom of Ta in TaAs by 2.1 Å, and another search could end elsewhere.", "Alone, the slab of TaAs has rearranged, moving an atom of Ta by 2.1 Å, much as in the joined cell. Its bare levels are that slab's, and the work is measured against it.", "The second joined cell is one more placing, and not a full search. A lower joined cell would have a higher work, and could have another line-up and dipole. The comparison with measurements had each search's own bare slabs and joined cell, so it doesn't test a work that is found this way.", "The comparison with measurements had no search of the whole zone, and took every spin–orbit shift from r²SCAN, so it doesn't test how the edges of Ge₄As₂Te₇ are found here."]}, "run_times": ["structure search with the learned potential PET-MAD and D3 (113 atoms): 180 s on 16 vCPUs (AMD EPYC).", "r²SCAN+rVV10 potentials and edges of a bulk crystal in our DFT code (13 atoms): 8 s on 16 vCPUs (AMD EPYC).", "HSE06 band edges of a bulk crystal in our DFT code (13 atoms): 43 s on 16 vCPUs (AMD EPYC).", "r²SCAN+rVV10 relaxation of a slab in our DFT code, 3 runs (48 to 113 atoms): 58 to 945 s each on 16 vCPUs (AMD EPYC).", "r²SCAN+rVV10 single point of a slab in our DFT code (113 atoms): 492 s on 60 vCPUs (Intel Xeon).", "r²SCAN+rVV10 single point of a slab in our DFT code, 2 runs (48 to 65 atoms): 117 to 281 s each on 16 vCPUs (AMD EPYC).", "r²SCAN+rVV10 single point of a slab in our DFT code, 2 runs (113 atoms): 491 to 814 s each on 32 vCPUs (Intel Xeon).", "r²SCAN+rVV10 single point of a slab in our DFT code, 2 runs (48 to 65 atoms): 95 to 394 s each on 16 vCPUs (AMD EPYC, Intel Xeon).", "potentials and band edges of a bulk crystal in our DFT code, in r²SCAN+rVV10 (13 atoms): 6 s on 16 vCPUs (AMD EPYC).", "search of a film's placings with the learned potential PET-MAD and D3 (113 atoms): 61 s on 16 vCPUs (AMD EPYC).", "r²SCAN+rVV10 relaxation of a slab in our DFT code (113 atoms): 352 s on 16 vCPUs (Intel Xeon).", "HSE06 band edges of Ge₄As₂Te₇, at listed points and over the zone, in our DFT code (13 atoms): 103 s on 16 vCPUs (AMD EPYC).", "HSE06 band edges of Ge₄As₂Te₇ over the zone, without and with spin–orbit coupling, each started from r²SCAN, in our DFT code (13 atoms): 436 s on 16 vCPUs (Intel Xeon)."]}